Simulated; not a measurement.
{"material": "Fm-3m TaC(100) on I4₁/amd ScVO₄(110)", "family": "metals on semiconductors and insulators", "design": {"substrate": "ScVO4", "film": "TaC", "fit": 1}, "method": "One abrupt interface between two stoichiometric slabs in vacuum, at 0 K, with the film strained to the substrate. Indices are on the axes of each space group's standard setting. Each crystal was relaxed beforehand in r²SCAN+rVV10 in VASP. The learned potential PET-MAD ranked its faces and endings, and with D3 chose the arrangement, and but for magnetic metals and some other magnets set the film's thinning and inner displacements and each slab's far face, which DFT holds as they are. r²SCAN+rVV10 in our DFT code (PAW, 480 eV, dipole correction) relaxed up to 6 Å on each side of the interface, and the same atoms of each slab alone, for up to three pairs of endings. The values are those of the pair with the highest work of separation less the cost of its two cuts, which is the potential's less what the bare slabs gain in DFT. Band edges are those of the unstrained bulk crystals in HSE06, plus any spin–orbit shift from r²SCAN in VASP, lined up by the atoms' potentials in each slab's middle, and followed to the interface along any field there.", "check_against_measurements": {"summary": "The barriers were compared with published measurements on 249 pairs, whatever face was measured and with a pair's two barriers related by its measured gap, and were 0.45 eV off for electrons and 0.53 for holes (root mean square), with the largest misses on wide gaps. Their differences between two substrates under one metal beat predicting none, though for electrons only narrowly without the gaps of over 5 eV, but those between two metals on one substrate didn't: they were 0.44 eV off against 0.38, though 70% of those measured at 0.2 eV or more had the right sign. The works were compared with those of 62 pairs, mostly from liquid drops on ceramics or glass and then raised by 28% (the median by which the solid metals' calculated surface energies exceed their liquids' measured surface tensions), and were 0.76 J/m² too high on average, most of all on nitrides, SiC and diamond, and their differences were worse than predicting none (1.04 against 0.54 J/m²). The dipole is unchecked. Where two metals' barriers were calculated to differ by 0.65 eV or more, the measured difference was typically a third of that, so a ranking of metals is the calculation's, and may not hold in real contacts. The 25 electron barriers that were calculated at 0.6 eV or less, with 1.5 eV or more for holes, were 0.5 eV too low on average. About a fifth of the library was added after this comparison: most of its magnets, ordered alloys and semimetals, every crystal of over 24 atoms, and those with Pr, Nd or a noble gas. Eleven electron barriers with those metals, seven of them Cr's, were then 0.77 eV off, or 0.43 without Cr on BN, which was 2.2 eV too low. Three more were stopped unfinished.", "properties": {"electron barrier": {"bar": "missed, with an error in a change of substrate of 0.63 eV, against a bar of 0.40 and 1.31 for predicting no change", "least_change_taken_as_resolved": "0.65 eV"}, "hole barrier": {"bar": "missed, with an error in a change of substrate of 0.80 eV, against a bar of 0.40 and 1.71 for predicting no change", "least_change_taken_as_resolved": "0.8 eV"}}, "failed": {"a barrier's change between two metals on one substrate": "an error of 0.44 eV, against a bar of 0.40 and 0.38 for predicting no change", "work of separation": "an error in a change of 1.04 J/m², against a bar of 0.45 and 0.54 for predicting no change"}}, "warnings": ["Nothing tests how far the two crystals would react in time, or whether this interface could be grown. Other faces, endings or oxygen contents can give very different values."], "caution": "Some of these results are doubtful; see the notes after them.", "substrate": {"formula": "ScVO4", "space_group": "I4_1/amd", "lattice_lengths_A": [6.775, 6.775, 6.118], "face": "(110)", "cells_in_the_ending": 1, "outer_planes_before_relaxing": "O₂, ScV at 0.9 Å, O₂ at 1.9 Å, O₂ at 2.4 Å", "on_the_relaxed_bare_face": "each element's outermost atom lies at a depth of 0.0 Å for O, 0.9 Å for V and 1.1 Å for Sc", "hse06_gap_eV": 4.14, "r2scan_rvv10_gap_without_spin_orbit_coupling_eV": 2.99, "spin_orbit_coupling_included": false, "bare_ionisation_energy_eV": 8.87, "bare_electron_affinity_eV": 4.73}, "film": {"formula": "TaC", "space_group": "Fm-3m", "lattice_lengths_A": [4.455, 4.455, 4.455], "face": "(100)", "cells_in_the_ending": 1, "outer_planes_before_relaxing": "TaC, TaC at 2.2 Å", "on_the_relaxed_bare_face": "each element's outermost atom lies at a depth of 0.0 Å for C and 0.2 Å for Ta", "note": "The lattice lengths are the unstrained crystal's, and the bare levels the strained film's.", "bare_work_function_eV": 3.66}, "fit": "6 cells of TaC(100) on 2 of ScVO₄(110), with [011] along [001], in 58.6 Å² and 168 atoms; the film is strained by +1.4% and −2.9% in the plane and +0.4% along its normal", "values": {"electron_barrier_eV": 0.42, "hole_barrier_eV": 3.72, "work_of_separation_J_per_m2": 1.3, "shortest_distance_across_A": 2.03, "interface_dipole_eV": -1.49}, "standard_errors": {"electron_barrier_eV": 0.2, "hole_barrier_eV": 0.2, "interface_dipole_eV": 0.2}, "definitions": {"electron_barrier_eV": "The substrate's conduction edge less the Fermi level.", "hole_barrier_eV": "The Fermi level less the substrate's valence edge.", "work_of_separation_J_per_m2": "The energy to part the interface into two relaxed slabs, with the film still strained.", "shortest_distance_across_A": "The shortest distance between an atom of the substrate and one of the film.", "interface_dipole_eV": "How far joining raises the film's levels against the substrate's, from where a common vacuum level puts them.", "standard_errors": "Rough allowances for tied endings, a field in a slab, charge in r²SCAN's bands or a semimetal's gap on the k-mesh. They aren't statistical, and leave out the method's own error."}, "search": ["the learned potential PET-MAD, with D3's dispersion, relaxed 32 placings, and has a work of separation of 1.28 J/m² for this one", "ScVO₄ ends, before relaxing and in one cell of its face, in O₂, ScV at 0.9 Å, O₂ at 1.9 Å, O₂ at 2.4 Å", "TaC ends, before relaxing and in one cell of its face, in TaC, TaC at 2.2 Å"], "other_endings": [], "bonding": "shortest distance across 2.03 Å (Ta–O, the film's atom first); contacts within 1.17 times their covalent radii and 0.7 Å of both atoms' shortest: Ta–O 6.8 per nm² at 2.03–2.12 Å, C–V 1.7 per nm² at 2.18 Å, C–Sc 1.7 per nm² at 2.75 Å", "structure": {"cell_A": [[3.292, 5.156, 0.0], [-8.075, 5.156, 0.0], [0.0, 0.0, 46.08]], "symbols": "O O Sc V O O O O Sc V O O O O Sc V O O O O Sc V O O O O Sc V O O O O Sc V O O O O Sc V O O O O Sc V O O O O Sc V O O O O Sc V O O O O Sc V O O O O Sc V O O O O Sc V O O O O Sc V O O O O Sc V O O O O Sc V O O Ta C Ta C Ta C Ta C Ta C Ta C Ta C Ta C Ta C Ta C Ta C Ta C Ta C Ta C Ta C Ta C Ta C Ta C Ta C Ta C Ta C Ta C Ta C Ta C Ta C Ta C Ta C Ta C Ta C Ta C Ta C Ta C Ta C Ta C Ta C Ta C", "substrate_atoms": 96, "positions_from_the_learned_potential_A": [[-3.72, 6.26, 7.14], [-1.03, 4.06, 7.14], [-5.23, 5.17, 8.23], [-1.19, 2.58, 7.98], [-5.0, 7.44, 8.94], [0.21, 2.88, 8.96], [-6.68, 5.58, 9.6], [1.9, 4.74, 9.6], [-6.43, 7.74, 10.45], [-2.39, 5.16, 10.5], [-0.19, 1.4, 11.43], [-4.58, 8.91, 11.42], [0.64, 3.74, 11.96], [-5.42, 6.57, 11.96], [-3.59, 7.73, 12.88], [-5.23, 5.16, 12.88], [-0.92, 4.73, 13.81], [-3.87, 5.58, 13.81], [-5.06, 8.16, 14.35], [0.28, 2.15, 14.35], [-2.39, 5.16, 15.28], [1.65, 2.58, 15.28], [1.45, 4.0, 16.21], [-6.24, 6.32, 16.21], [-3.4, 6.32, 16.75], [-1.39, 4.0, 16.75], [0.45, 5.16, 17.68], [-3.59, 7.73, 17.68], [-4.96, 7.31, 18.6], [0.17, 3.0, 18.6], [-6.71, 5.58, 19.15], [1.92, 4.73, 19.15], [1.65, 2.58, 20.07], [-2.39, 5.16, 20.07], [-0.2, 1.43, 21.02], [-4.59, 8.9, 21.04], [0.62, 3.9, 21.47], [-5.41, 6.52, 21.54], [-1.3, 2.58, 22.43], [-5.16, 5.13, 22.46], [-1.1, 4.68, 23.3], [-3.75, 5.57, 23.3], [-5.0, 7.91, 23.97], [0.37, 2.54, 23.73], [-4.86, 10.01, 24.55], [-6.5, 7.62, 24.85], [1.8, 3.97, 25.74], [-7.11, 6.18, 25.7], [-1.33, 1.1, 7.14], [-3.43, 9.22, 7.14], [0.45, 5.17, 8.23], [-3.58, 7.74, 7.98], [-2.61, 2.28, 8.94], [-2.18, 8.03, 8.96], [-1.0, 5.58, 9.6], [-3.78, 4.74, 9.6], [-4.04, 2.58, 10.45], [-8.07, 5.16, 10.5], [-2.58, 6.55, 11.43], [-2.19, 3.75, 11.42], [-5.05, 3.74, 11.96], [0.27, 6.57, 11.96], [-1.2, 2.58, 12.88], [0.45, 5.16, 12.88], [-6.6, 4.73, 13.81], [1.82, 5.58, 13.81], [-2.67, 3.0, 14.35], [-2.11, 7.31, 14.35], [3.29, 5.16, 15.28], [-0.75, 7.73, 15.28], [-4.23, 4.0, 16.21], [-0.55, 6.32, 16.21], [-1.0, 1.16, 16.75], [-3.78, 9.15, 16.75], [-5.23, 5.16, 17.68], [-1.2, 2.58, 17.68], [-2.56, 2.15, 18.6], [-2.22, 8.16, 18.6], [-1.02, 5.58, 19.15], [-3.76, 4.73, 19.15], [-0.75, 7.73, 20.07], [3.29, 5.16, 20.07], [-2.56, 6.57, 21.01], [-2.23, 3.71, 20.98], [-5.0, 3.69, 21.6], [0.18, 6.65, 21.7], [-3.51, 7.7, 22.47], [0.35, 5.16, 22.52], [-6.54, 4.66, 23.39], [1.78, 5.66, 23.43], [-2.64, 2.96, 24.59], [-2.22, 7.32, 24.42], [-2.46, 5.11, 24.9], [-0.84, 7.72, 25.39], [-4.42, 4.42, 25.68], [-0.62, 5.83, 25.71], [1.77, 5.97, 38.71], [2.29, 3.82, 38.94], [-0.4, 5.53, 36.57], [1.77, 5.96, 36.65], [1.77, 5.96, 34.4], [-2.05, 2.95, 34.4], [-0.41, 5.54, 32.14], [1.76, 5.96, 32.2], [1.77, 5.93, 30.0], [-0.41, 5.54, 29.91], [-0.38, 5.51, 27.69], [1.78, 5.99, 27.69], [-3.61, 9.4, 38.71], [-3.09, 7.25, 38.94], [2.29, 3.81, 36.57], [-3.62, 9.4, 36.65], [-3.62, 9.4, 34.4], [0.64, 1.23, 34.4], [2.29, 3.82, 32.15], [-3.61, 9.4, 32.2], [-3.61, 9.43, 29.98], [2.3, 3.8, 29.94], [2.27, 3.83, 27.8], [-3.62, 9.37, 27.66], [-0.92, 7.68, 38.71], [-0.4, 5.53, 38.94], [-3.09, 7.25, 36.57], [-0.93, 7.68, 36.65], [-0.93, 7.68, 34.4], [-4.74, 4.67, 34.4], [-3.1, 7.25, 32.14], [-0.93, 7.68, 32.15], [-0.93, 7.68, 29.91], [-3.1, 7.26, 29.94], [-3.13, 7.27, 27.88], [-0.92, 7.69, 27.55], [0.12, 3.39, 38.71], [0.65, 1.24, 38.94], [-2.05, 2.95, 36.57], [0.12, 3.38, 36.65], [0.12, 3.38, 34.4], [-0.4, 5.53, 34.4], [-2.04, 2.96, 32.15], [0.12, 3.39, 32.21], [0.14, 3.4, 30.01], [-2.05, 2.95, 29.95], [-1.99, 2.94, 27.9], [0.09, 3.37, 27.72], [-5.26, 6.82, 38.71], [-4.74, 4.67, 38.94], [0.64, 1.24, 36.57], [-5.26, 6.82, 36.65], [-5.26, 6.82, 34.4], [2.29, 3.81, 34.4], [0.65, 1.23, 32.15], [-5.27, 6.82, 32.2], [-5.28, 6.8, 29.98], [0.63, 1.25, 29.93], [0.66, 1.22, 27.78], [-5.23, 6.84, 27.67], [-2.57, 5.11, 38.71], [-2.04, 2.96, 38.94], [-4.74, 4.67, 36.57], [-2.57, 5.1, 36.65], [-2.57, 5.1, 34.4], [-3.09, 7.25, 34.4], [-4.74, 4.67, 32.13], [-2.57, 5.1, 32.18], [-2.57, 5.11, 29.95], [-4.73, 4.67, 29.89], [-4.75, 4.71, 27.66], [-2.56, 5.11, 27.63]], "relaxed_positions_A": [[-3.72, 6.26, 7.14], [-1.03, 4.06, 7.14], [-5.23, 5.17, 8.23], [-1.19, 2.58, 7.98], [-5.0, 7.44, 8.94], [0.21, 2.88, 8.96], [-6.68, 5.58, 9.6], [1.9, 4.74, 9.6], [-6.43, 7.74, 10.45], [-2.39, 5.16, 10.5], [-0.19, 1.4, 11.43], [-4.58, 8.91, 11.42], [0.64, 3.74, 11.96], [-5.42, 6.57, 11.96], [-3.59, 7.73, 12.88], [-5.23, 5.16, 12.88], [-0.92, 4.73, 13.81], [-3.87, 5.58, 13.81], [-5.06, 8.16, 14.35], [0.28, 2.15, 14.35], [-2.39, 5.16, 15.28], [1.65, 2.58, 15.28], [1.45, 4.0, 16.21], [-6.24, 6.32, 16.21], [-3.4, 6.32, 16.75], [-1.39, 4.0, 16.75], [0.45, 5.16, 17.68], [-3.59, 7.73, 17.68], [-4.96, 7.31, 18.6], [0.17, 3.0, 18.6], [-6.71, 5.58, 19.15], [1.92, 4.73, 19.15], [1.65, 2.58, 20.07], [-2.39, 5.16, 20.07], [-0.21, 1.44, 21.0], [-4.58, 8.9, 21.03], [0.63, 3.9, 21.41], [-5.43, 6.52, 21.49], [-1.33, 2.56, 22.46], [-5.16, 5.14, 22.43], [-1.11, 4.68, 23.25], [-3.74, 5.58, 23.26], [-5.0, 7.92, 23.93], [0.36, 2.56, 23.66], [-4.86, 10.02, 24.51], [-6.5, 7.64, 24.8], [1.82, 3.98, 25.68], [-7.15, 6.21, 25.65], [-1.33, 1.1, 7.14], [-3.43, 9.22, 7.14], [0.45, 5.17, 8.23], [-3.58, 7.74, 7.98], [-2.61, 2.28, 8.94], [-2.18, 8.03, 8.96], [-1.0, 5.58, 9.6], [-3.78, 4.74, 9.6], [-4.04, 2.58, 10.45], [-8.07, 5.16, 10.5], [-2.58, 6.55, 11.43], [-2.19, 3.75, 11.42], [-5.05, 3.74, 11.96], [0.27, 6.57, 11.96], [-1.2, 2.58, 12.88], [0.45, 5.16, 12.88], [-6.6, 4.73, 13.81], [1.82, 5.58, 13.81], [-2.67, 3.0, 14.35], [-2.11, 7.31, 14.35], [3.29, 5.16, 15.28], [-0.75, 7.73, 15.28], [-4.23, 4.0, 16.21], [-0.55, 6.32, 16.21], [-1.0, 1.16, 16.75], [-3.78, 9.15, 16.75], [-5.23, 5.16, 17.68], [-1.2, 2.58, 17.68], [-2.56, 2.15, 18.6], [-2.22, 8.16, 18.6], [-1.02, 5.58, 19.15], [-3.76, 4.73, 19.15], [-0.75, 7.73, 20.07], [3.29, 5.16, 20.07], [-2.57, 6.58, 20.99], [-2.23, 3.71, 20.97], [-4.99, 3.69, 21.57], [0.16, 6.64, 21.66], [-3.48, 7.71, 22.5], [0.35, 5.15, 22.48], [-6.53, 4.66, 23.36], [1.77, 5.66, 23.39], [-2.62, 2.98, 24.53], [-2.2, 7.3, 24.35], [-2.45, 5.12, 24.85], [-0.83, 7.73, 25.36], [-4.42, 4.4, 25.62], [-0.61, 5.84, 25.65], [1.77, 5.97, 38.67], [2.3, 3.82, 38.9], [-0.4, 5.54, 36.53], [1.77, 5.97, 36.61], [1.77, 5.97, 34.36], [-2.04, 2.96, 34.36], [-0.4, 5.54, 32.1], [1.77, 5.97, 32.16], [1.77, 5.95, 29.93], [-0.4, 5.54, 29.87], [-0.38, 5.51, 27.63], [1.77, 5.99, 27.67], [-3.61, 9.41, 38.67], [-3.09, 7.26, 38.9], [2.29, 3.82, 36.53], [-3.61, 9.41, 36.61], [-3.61, 9.41, 34.36], [0.65, 1.24, 34.36], [2.3, 3.82, 32.09], [-3.61, 9.4, 32.15], [-3.61, 9.42, 29.92], [2.3, 3.82, 29.91], [2.26, 3.82, 27.76], [-3.61, 9.38, 27.64], [-0.92, 7.69, 38.67], [-0.39, 5.54, 38.9], [-3.09, 7.26, 36.53], [-0.92, 7.69, 36.61], [-0.92, 7.69, 34.36], [-4.74, 4.68, 34.36], [-3.08, 7.25, 32.08], [-0.92, 7.69, 32.13], [-0.92, 7.69, 29.9], [-3.09, 7.26, 29.87], [-3.13, 7.28, 27.81], [-0.91, 7.69, 27.54], [0.13, 3.4, 38.67], [0.65, 1.25, 38.9], [-2.04, 2.96, 36.53], [0.12, 3.39, 36.61], [0.12, 3.39, 34.36], [-0.4, 5.54, 34.36], [-2.05, 2.97, 32.08], [0.12, 3.39, 32.16], [0.13, 3.4, 29.94], [-2.04, 2.96, 29.88], [-2.0, 2.94, 27.82], [0.1, 3.38, 27.68], [-5.26, 6.83, 38.67], [-4.73, 4.68, 38.9], [0.65, 1.24, 36.53], [-5.26, 6.83, 36.61], [-5.26, 6.83, 34.36], [2.29, 3.82, 34.36], [0.65, 1.24, 32.09], [-5.26, 6.83, 32.15], [-5.26, 6.82, 29.92], [0.64, 1.24, 29.91], [0.66, 1.22, 27.74], [-5.24, 6.83, 27.63], [-2.56, 5.11, 38.67], [-2.04, 2.96, 38.9], [-4.74, 4.68, 36.53], [-2.57, 5.11, 36.61], [-2.57, 5.11, 34.36], [-3.09, 7.26, 34.36], [-4.73, 4.68, 32.09], [-2.57, 5.11, 32.14], [-2.56, 5.11, 29.9], [-4.74, 4.68, 29.85], [-4.74, 4.71, 27.62], [-2.56, 5.11, 27.6]], "largest_force_eV_per_A": 0.061}, "notes_on_the_results": {"known_limit": "Against measurements of liquid metals on crystals with a gap, this method's works of separation did worse than predicting no change. They are those of ideal, clean faces, and can be many times the measured ones, above all on diamond, SiC and nitrides. ", "warnings": ["The Fermi level has reached r²SCAN's own conduction band, whose carriers hold it back, so the barriers are less sure. The edges are read just behind the relaxed atoms."]}, "run_times": ["structure search with the learned potential PET-MAD and D3 (168 atoms): 282 s on 16 vCPUs (Intel Xeon).", "r²SCAN+rVV10 potentials and edges of a bulk crystal in our DFT code (12 atoms): 7 s on 16 vCPUs (AMD EPYC).", "HSE06 band edges of a bulk crystal in our DFT code (12 atoms): 10 s on 16 vCPUs (AMD EPYC).", "r²SCAN+rVV10 relaxation of a slab in our DFT code, 3 runs (72 to 168 atoms): 77 to 732 s each on 16 vCPUs (AMD EPYC, Intel Xeon).", "r²SCAN+rVV10 single point of a slab in our DFT code (168 atoms): 160 s on 60 vCPUs (AMD EPYC).", "r²SCAN+rVV10 single point of a slab in our DFT code, 2 runs (72 to 96 atoms): 57 to 93 s each on 16 vCPUs (AMD EPYC)."]}